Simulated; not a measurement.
{"series": "The Σ19 (331)[1-10] symmetric tilt boundary in diamond crystals", "what_changes": "the crystal", "about": "These values are gathered from the members' own records, and the series may have further members that aren't given here. A pair of members is compared in the methods that have both. The methods disagree on it if two put it in opposite orders, each by more than any stated margin, and it's otherwise too close to tell if one is within that margin. Signs are counted likewise. A percentage is null where the mean size is within the margin. Agreement between methods doesn't show that they're right.", "quantities": [{"quantity": "the boundary's energy, in J/m²", "methods_and_checks": ["DFT at 0 K in the DFT code, on the lowest form that a search with potentials found, but for any that was set aside. r²SCAN relaxed it, and HSE06 and PBEsol are single points, scaled to their own bulk volumes. The parted faces keep the boundary's repeat, with no larger reconstruction, and may keep part of the boundary. A larger repeat or a further search may find a weaker cut. Our energies of semiconductors' boundaries have no lab check, as we found no usable measurement in Si or Ge."], "members": [{"member": "C", "r²SCAN": 1.837, "HSE06": 1.863, "PBEsol": 1.761}, {"member": "Ge", "r²SCAN": 0.274, "HSE06": 0.273, "PBEsol": 0.226}, {"member": "Si", "r²SCAN": 0.342, "HSE06": 0.335, "PBEsol": 0.289}], "agreement": {"margin": 0.02, "all methods": {"on_each_member's_sign": {"agree": 3, "disagree": 0}, "on_each_pair's_order": {"agree": 3, "disagree": 0}}, "HSE06 against r²SCAN": {"on_each_member's_sign": {"agree": 3, "disagree": 0}, "on_each_pair's_order": {"agree": 3, "disagree": 0}, "mean_difference": 0.006, "mean_absolute_difference_as_percent_of_the_mean_size": 1.4, "mean_absolute_difference_in_changes_between_members_as_percent_of_their_mean_size": 2.1}, "PBEsol against r²SCAN": {"on_each_member's_sign": {"agree": 3, "disagree": 0}, "on_each_pair's_order": {"agree": 3, "disagree": 0}, "mean_difference": -0.059, "mean_absolute_difference_as_percent_of_the_mean_size": 7.2, "mean_absolute_difference_in_changes_between_members_as_percent_of_their_mean_size": 1.8}}}, {"quantity": "the work of separation, in J/m²", "methods_and_checks": ["DFT at 0 K in the DFT code, on the lowest form that a search with potentials found, but for any that was set aside. r²SCAN relaxed it, and HSE06 and PBEsol are single points, scaled to their own bulk volumes. The parted faces keep the boundary's repeat, with no larger reconstruction, and may keep part of the boundary. A larger repeat or a further search may find a weaker cut. Our energies of semiconductors' boundaries have no lab check, as we found no usable measurement in Si or Ge."], "members": [{"member": "C", "r²SCAN": 7.89, "HSE06": 8.98, "PBEsol": 8.72}, {"member": "Ge", "r²SCAN": 2.27, "HSE06": 2.24, "PBEsol": 2.07}, {"member": "Si", "r²SCAN": 3.09, "HSE06": 3.15, "PBEsol": 3.06}], "agreement": {"margin": 0.04, "all methods": {"on_each_member's_sign": {"agree": 3, "disagree": 0}, "on_each_pair's_order": {"agree": 3, "disagree": 0}}, "HSE06 against r²SCAN": {"on_each_member's_sign": {"agree": 3, "disagree": 0}, "on_each_pair's_order": {"agree": 3, "disagree": 0}, "mean_difference": 0.373, "mean_absolute_difference_as_percent_of_the_mean_size": 8.9, "mean_absolute_difference_in_changes_between_members_as_percent_of_their_mean_size": 19.9}, "PBEsol against r²SCAN": {"on_each_member's_sign": {"agree": 3, "disagree": 0}, "on_each_pair's_order": {"agree": 3, "disagree": 0}, "mean_difference": 0.2, "mean_absolute_difference_as_percent_of_the_mean_size": 8.0, "mean_absolute_difference_in_changes_between_members_as_percent_of_their_mean_size": 18.3}}}, {"quantity": "the excess volume, in Å³/Å²", "methods_and_checks": ["DFT at 0 K in the DFT code, on the lowest form that a search with potentials found, but for any that was set aside. r²SCAN relaxed it, and HSE06 and PBEsol are single points, scaled to their own bulk volumes. The parted faces keep the boundary's repeat, with no larger reconstruction, and may keep part of the boundary. A larger repeat or a further search may find a weaker cut. Our energies of semiconductors' boundaries have no lab check, as we found no usable measurement in Si or Ge."], "members": [{"member": "C", "r²SCAN": 0.06}, {"member": "Ge", "r²SCAN": 0.04}, {"member": "Si", "r²SCAN": 0.04}]}]}